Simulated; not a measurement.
{"property": "nucleation of a metal on a surface: a small cluster, flat against heaped", "metal": "W", "atoms": 6, "substrate": "α-cristobalite SiO₂(101) with 4.9 Cl per nm²", "series": ["W clusters on α-cristobalite SiO₂(101) with 4.9 Cl per nm², by the number of atoms", "Clusters of 6 atoms on α-cristobalite SiO₂(101) with 4.9 Cl per nm², by the metal", "Clusters of 6 W atoms, by the substrate"], "slab": "The slab was cut from the bulk crystal, with two sheets of tetrahedra. Its lowest layers are held at the bulk's places, and their cut bonds are capped with H. Its top was annealed with the learned potential PET-MAD-S 1.6, and r²SCAN+rVV10 then chose among several forms. Its cell has 104 atoms.", "method": "Plane-wave PAW DFT, with a dipole correction, a 2×2 k-mesh and 0.03 eV of Gaussian smearing, from which the energies are extrapolated to none. r²SCAN+rVV10 (cutoff 570 eV) chose the structures. PBEsol (510 eV) and rev-vdW-DF2 (510 eV) relaxed those again wherever they give a value, with no wider search. All are on r²SCAN+rVV10's lattice. HSE06+D3(BJ) (510 eV) gives single points on r²SCAN+rVV10's structures. In the DFT code each final energy had a search for lower electronic states with collinear spins, which doesn't try every magnetic order. There is no spin–orbit, zero-point or thermal term, and no vibrations were calculated. The free atom is in each method's lowest state, which needn't be the real atom's.", "search": "The learned potentials PET-MAD-S v1.6.0 and PET-OMat-S v1.0.0 (with D3) and a third one relaxed 522 random, grown and altered starts, and any that split or came within 4.3 Å of its periodic image was dropped. r²SCAN+rVV10 at 450 eV on a 1×1 k-mesh shifted off Γ began to relax 17 of their low structures, and went on with 6, of which 2 had the full settings. A potential also chose some of the relaxations' steps, but every structure here ends on DFT's own forces (at most 0.06 eV/Å, or 0.08 in the other relaxed methods).", "definitions": "A cluster is heaped if an atom sits on top of others, or stands over 1.2 Å above one and clearly further from the slab, so an upright one counts. Any other is called flat, and can be tilted, puckered or even three-dimensional. Either may be a saddle. One under which a bond of the slab has parted counts apart, as reacted. Reactions, alloying and defects weren't searched for. But for their difference, the energies are of the lower of flat and heaped, and a positive binding is a gain.", "known_errors": "This method missed our own marks against measurements. In r²SCAN+rVV10, dimers' binding on metals had a median error of 47% (0.09 eV; always guessing the measured median gives 34%), too strong in 6 of 14, with the right sign in 10 of 11 changes over 0.1 eV. Lone atoms' binding, nearly all on metals, had a median error of 26% (0.53 eV; always guessing the measured median gives 15%), too strong in 21 of 26, with the right sign in 48 of 62 changes over 0.1 eV. Whether the flat cluster of six is the lower gave the observed wetting in 50 of 59 pairs, and wrongly said 'wets' in 9 and 'does not wet' in 0, while guessing that metals alone are wetted gets 50. No nitride, silica or passivated face was among these. A search of twice the effort from another seed, on 25 random pairs of this sort, ended over 0.1 eV lower for 8 of 129 structures and as much higher for 1 (by at most 1.2 eV, or 11% of that one's binding against free atoms). It found 6 forms that the first hadn't, and missed 3. With a denser mesh (and a metal one layer thicker) or a wider sheet, the binding per atom of 12 clusters of four against free atoms moved by at most 0.09 eV (2%). Heaped less flat moved by at most 0.11 eV (10% of its mean size), but for one case whose new search missed the lowest heap, by 2.0 eV.", "doubts": ["Some of these results are doubtful; see the notes after them."], "energies_eV": {"binding per atom, against lone adatoms": {"r²SCAN+rVV10": 4.15, "rev-vdW-DF2": 4.85, "HSE06+D3(BJ)": 3.82}, "binding of the last atom, against a lone adatom": {"r²SCAN+rVV10": 5.78}, "energy per atom over the bulk metal": {"r²SCAN+rVV10": 3.87, "rev-vdW-DF2": 3.57}, "binding per atom, against free atoms": {"r²SCAN+rVV10": 4.48, "rev-vdW-DF2": 5.16, "HSE06+D3(BJ)": 4.28}, "binding against two clusters, of 4 and 2 atoms": {"r²SCAN+rVV10": 7.12, "rev-vdW-DF2": 6.9, "HSE06+D3(BJ)": 6.81}, "binding against two clusters, of 3 and 3 atoms": {"r²SCAN+rVV10": 8.76, "rev-vdW-DF2": 8.05}}, "agreement_on_the_sign": {"binding per atom, against lone adatoms": "all 3 methods agree"}, "changes_of_form": ["In PBEsol the heaped cluster reacted with the surface."], "forms_not_found": {"flat": "Of the flat structures that r²SCAN+rVV10 followed, 2 became heaped."}, "reacted_over_the_lowest_intact_in_r²SCAN+rVV10_eV": -3.23, "structures_in_r²SCAN+rVV10": {"surface_cell_ang": [[12.86, 0.0], [-2.05, 12.69]], "heaped": {"shape": "three-dimensional", "raised_atoms": 3, "distances_between_neighbours_ang": [2.31, 2.36, 2.37, 2.38, 2.38, 2.47, 2.52, 2.61, 2.61, 2.63, 2.66, 2.78], "each_atom's_nearest_in_the_slab_ang": ["Cl 4.90", "Cl 2.62", "Cl 2.57", "Cl 4.51", "Cl 2.59", "Cl 4.43"], "heights_over_the_clean_slab's_highest_atom_but_H_ang": [3.79, 1.41, 1.1, 3.02, 1.45, 2.96], "largest_move_of_a_slab_atom_but_H_ang": 0.32, "bader_charge_e": 0.17, "atoms'_Hirshfeld_moments_muB": [0.0, 0.0, 0.0, 0.0, 0.0, 0.0], "moment_of_the_cell_muB": 0.0, "highest_filled_and_lowest_empty_level_on_the_mesh_from_the_vacuum_eV": [-3.24, -2.62], "binding_within_the_cluster_lifted_off_and_frozen_eV": 24.95, "binding_of_that_frozen_cluster_to_the_slab_eV": 1.94, "distance_to_its_periodic_image_ang": 9.8, "atoms_from_its_middle_ang": ["W -0.55 -0.67 1.50", "W -1.57 -0.06 -0.88", "W 0.84 0.95 -1.19", "W 1.63 -0.21 0.74", "W 0.19 -1.55 -0.84", "W -0.53 1.55 0.67"], "nearest_slab_atoms_ang": ["Cl 2.02 2.55 -2.81", "Cl 0.11 -3.69 -2.31", "Cl -3.76 -0.36 -2.29"]}, "reacted": {"shape": "three-dimensional", "distances_between_neighbours_ang": [2.38, 2.38, 2.39, 2.4, 2.42, 2.45, 2.45, 2.47, 2.47, 2.83, 2.9, 2.95], "each_atom's_nearest_in_the_slab_ang": ["Si 2.56", "Cl 4.24", "Cl 2.31", "O 2.37", "Cl 2.65", "Cl 4.09"], "heights_over_the_clean_slab's_highest_atom_but_H_ang": [0.19, 2.97, 1.98, 0.1, 0.99, 2.46], "slab_bonds_parted": {"Cl–Si": 1}, "largest_move_of_a_slab_atom_but_H_ang": 4.38, "bader_charge_e": 1.28, "atoms'_Hirshfeld_moments_muB": [0.0, 0.0, 0.0, 0.0, 0.0, 0.0], "moment_of_the_cell_muB": 0.0, "highest_filled_and_lowest_empty_level_on_the_mesh_from_the_vacuum_eV": [-4.13, -3.08], "distance_to_its_periodic_image_ang": 10.3, "atoms_from_its_middle_ang": ["W 1.21 0.55 -1.26", "W 0.28 0.92 1.52", "W 1.35 -1.07 0.53", "W -0.83 -0.80 -1.35", "W -0.96 1.40 -0.46", "W -1.05 -1.00 1.02"], "nearest_slab_atoms_ang": ["Cl 3.25 -2.11 1.36", "O -2.19 -0.82 -3.29", "Si 1.62 -0.20 -3.68", "Cl -2.05 3.40 -1.82", "Si -1.28 -0.02 -4.44", "O 0.18 -0.65 -4.47", "Cl 1.61 3.82 -1.52"]}}, "states_in_HSE06+D3(BJ)": {"heaped": {"moment_of_the_cell_muB": 0.0, "highest_filled_and_lowest_empty_level_on_the_mesh_from_the_vacuum_eV": [-3.39, -2.32]}, "clean slab": {"band_edges_from_the_vacuum_on_a_2x2_mesh_through_Gamma_eV": [-9.26, -1.52]}}, "lone_adatom": {"binding_against_the_free_atom_eV": {"r²SCAN+rVV10": 0.33, "PBEsol": 0.19, "rev-vdW-DF2": 0.31, "HSE06+D3(BJ)": 0.46}, "in_r²SCAN+rVV10": {"each_atom's_nearest_in_the_slab_ang": ["Cl 3.47"], "heights_over_the_clean_slab's_highest_atom_but_H_ang": [0.8], "largest_move_of_a_slab_atom_but_H_ang": 0.06, "bader_charge_e": 0.08, "atoms'_Hirshfeld_moments_muB": [5.6], "moment_of_the_cell_muB": 6.0, "highest_filled_and_lowest_empty_level_on_the_mesh_from_the_vacuum_eV": [-4.15, -2.1]}}, "free_atom's_unpaired_electrons": {"r²SCAN+rVV10": 6.0, "PBEsol": 6.0, "rev-vdW-DF2": 6.0, "HSE06+D3(BJ)": 6.0}, "bulk_metal_cohesive_energy_eV": {"r²SCAN+rVV10": 8.35, "PBEsol": 9.14, "rev-vdW-DF2": 8.73}, "clean_slab_in_r²SCAN+rVV10": {"band_edges_from_the_vacuum_on_a_2x2_mesh_through_Gamma_eV": [-8.56, -1.8]}, "other_runs": "Those of the lone adatom, the clean slab and the other references are in this pair's record of two atoms, and each smaller cluster's in its own.", "notes_on_the_results": {"doubts": ["With 1, 2, 3, 4, 5 and 6 W a reacted structure lies lower in r²SCAN+rVV10, so the intact ones that the energies use are only metastable."]}, "run_times": ["relaxations with a learned potential, and not DFT, 4 runs (110 atoms): 1 to 33 s each on one shared H100.", "search for a cluster's structures on the learned potential PET-MAD-S v1.6.0 (110 atoms): 1,122 s on 8 vCPUs (AMD EPYC).", "search for a cluster's structures on the learned potential PET-OMat-S v1.0.0 (110 atoms): 890 s on 8 vCPUs (Intel Xeon).", "r²SCAN+rVV10 points of a first look at a cluster (first steps chosen on PET-MAD-S v1.6.0, corrected to them), in the DFT code, 3 runs (110 atoms): 498 to 610 s each on 8 vCPUs (AMD EPYC 9755, Intel Xeon).", "r²SCAN+rVV10 points of a first look at a cluster (first steps chosen on PET-OMat-S v1.0.0, corrected to them), in the DFT code, 6 runs (110 atoms): 549 to 1,395 s each on 8 vCPUs (AMD EPYC, AMD EPYC 9755, Intel Xeon).", "r²SCAN+rVV10 points of a first look at a cluster, in the DFT code, 8 runs (110 atoms): 234 to 1,424 s each on 8 vCPUs (AMD EPYC, AMD EPYC 9755, Intel Xeon).", "r²SCAN+rVV10 points that relax a cluster (first steps chosen on PET-OMat-S v1.0.0, corrected to them), in the DFT code (110 atoms): 1,534 s on 8 vCPUs (AMD EPYC).", "r²SCAN+rVV10 points that relax a cluster, in the DFT code, 4 runs (110 atoms): 101 to 539 s each on 8 vCPUs (AMD EPYC, AMD EPYC 9755, Intel Xeon).", "r²SCAN+rVV10 points that relax a cluster (first steps chosen on PET-MAD-S v1.6.0, corrected to them), in the DFT code (110 atoms): 764 s on 8 vCPUs (AMD EPYC 9755).", "r²SCAN+rVV10 points that relax a cluster, with the search for lower states, in the DFT code, 2 runs (110 atoms): 757 to 1,091 s each on 16 vCPUs (Intel Xeon).", "PBEsol points that relax a cluster, with the search for lower states, in the DFT code, 3 runs (110 atoms): 641 to 875 s each on 16 vCPUs (Intel Xeon).", "rev-vdW-DF2 points that relax a cluster, with the search for lower states, in the DFT code (110 atoms): 279 s on 16 vCPUs (Intel Xeon).", "HSE06+D3(BJ) single point of a cluster on its slab, with the search for lower states, in the DFT code (110 atoms): 3,587 s on 32 vCPUs (Intel Xeon).", "r²SCAN+rVV10 single points of a cluster lifted off its slab, with the search for lower states, in the DFT code (6 atoms): 569 s on 8 vCPUs (AMD EPYC 9755)."]}